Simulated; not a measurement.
{"subject": "Segregation of Pd to the Σ19 (116)[1-10] symmetric tilt boundary of Mo (bcc)", "series": ["Guests at the Σ19 (116)[1-10] symmetric tilt boundary of Mo (bcc), in which the guest changes", "Pd at the grain boundaries of Mo (bcc), in which the boundary changes", "Pd at the Σ19 (116)[1-10] symmetric tilt boundary of bcc metals, in which the host changes"], "method": "Plane-wave PAW r²SCAN, at a cutoff of 450 eV, with no spin–orbit coupling, zero-point energy or entropy. The periodic cell has 108 sites and one guest for every 0.61 nm² of the boundary, 8.2 Å from its images. Its size is fixed, and its second boundary, whose atoms are held, is 14.1 Å away. The learned potential PET-MAD proposed forms at the boundary from 30 starts. r²SCAN relaxed 6 of those forms, mostly the likeliest to be lowest. The perfect crystal, in a cell of 128 sites, was searched likewise. The starts had the guest both on sites and in holes, and an atom that it replaces goes to the perfect crystal. A guest beside a vacancy wasn't tried, and a large one may lie lower there. Relaxations ran to 0.015 eV/Å, looser than the program's default, on 6 k-points with a Gaussian smearing of 0.25 eV. Each energy is a single point on 32 k-points, at a smearing of 0.15 eV, with a search for lower electronic states, extrapolated to no smearing. In those the program solves a few k-points and interpolates to the rest, which isn't its default, and the search's trials take a coarser mesh. The other cells' meshes are about as dense. The other methods are such single points on r²SCAN's lowest structures, scaled to their own volume of Mo: PBEsol (360 eV, lengths × 0.9932) and RPBE (360 eV, lengths × 1.008). Neighbours are an element's atoms up to 1.25 times as far as its nearest. A segregation energy is a form's energy less that of the guest's lowest form in the perfect crystal, so a negative one means that the boundary binds it. Whether the guest would dissolve or precipitate isn't tested.", "known_errors": "In our tests on 14 cases in metals, twice the area moved the lowest segregation energy by 0.04 eV on average (6% of the mean size, and at most 0.20 eV), and the change in the work of separation by 0.05 eV on average (5% of the mean size, and at most 0.39 eV). Harder searches on other potentials found a form over 0.05 eV lower, in the bulk or at the boundary, in none of 40 random cases, and on the faces in 1 of 40.", "lab_check": "This sort missed its lab check, of segregation energies in metals. Differences between guests' enthalpies in one metal were off by 0.43 eV, or 139% of their measured size. The median of three of our higher-energy boundaries stood for a polycrystal. Ours is the lowest site's energy at 0 K, while a measurement is made hot, and averages over many sites.", "clean_boundary": {"method": "r²SCAN", "crystal": "bcc", "sigma": 19, "disorientation_deg": 26.53, "energy_J_m2": 2.155, "excess_volume_A": 0.3, "work_of_separation_J_m2": 4.65, "roomiest_hole_radius_A": 2.23, "roomiest_hole_radius_in_the_bulk_A": 1.76, "repeat_in_coincidence_cells": 1, "found_by": "A search of 2,052 trials on interatomic potentials, ranked by the learned PET-MAD, varied the grains' slide, the boundary's number of atoms and its repeat, at the crystal's composition. r²SCAN relaxed the lowest candidates, and this is the lowest of those that ended soundly, or the simplest that ties with it. Another form lies within 3% of its energy."}, "in_the_perfect_crystal": [{"form": "in place of Mo", "r²SCAN": {"site_without_the_guest": {"neighbours": "14 Mo at a mean 2.91 Å", "Voronoi_volume_A3": 15.6}, "guest_to_neighbours_A": {"Mo": [2.78, 2.78, 2.78, 2.78, 2.78, 2.78, 2.78, 2.78, 3.1, 3.1, 3.1, 3.1, 3.1, 3.11]}, "guest_Voronoi_volume_A3": 16.1, "largest_move_of_the_host_A": 0.05, "guest_Bader_charge_e": -0.88}}], "at_the_boundary": [{"form": "interstitial, 0.5 Å from the plane", "such_places_per_nm2": 6.54, "r²SCAN": {"nearest_site_of_the_clean_cell_A": 1.41, "guest_to_neighbours_A": {"Mo": [2.45, 2.56, 2.57, 2.61, 2.69, 2.71, 2.73]}, "guest_Voronoi_volume_A3": 16.2, "largest_move_of_the_host_A": 1.27, "guest_Bader_charge_e": -0.92, "segregation_energy_eV": -1.42}}, {"form": "in place of Mo, 0.5 Å from the plane (the tightest site)", "such_places_per_nm2": 3.27, "r²SCAN": {"site_without_the_guest": {"neighbours": "11 Mo at a mean 2.75 Å", "Voronoi_volume_A3": 14.7}, "guest_to_neighbours_A": {"Mo": [2.58, 2.66, 2.66, 2.66, 2.66, 2.67, 2.67, 2.78, 2.79, 3.06, 3.06]}, "guest_Voronoi_volume_A3": 14.8, "largest_move_of_the_host_A": 0.17, "guest_Bader_charge_e": -1.09, "segregation_energy_eV": -1.16}}, {"form": "in place of Mo, 0.9 Å from the plane", "such_places_per_nm2": 3.27, "r²SCAN": {"site_without_the_guest": {"neighbours": "11 Mo at a mean 2.79 Å", "Voronoi_volume_A3": 15.7}, "guest_to_neighbours_A": {"Mo": [2.57, 2.65, 2.65, 2.68, 2.68, 2.68, 2.76, 2.77, 2.8, 3.11, 3.11]}, "guest_Voronoi_volume_A3": 15.3, "largest_move_of_the_host_A": 0.17, "guest_Bader_charge_e": -1.06, "segregation_energy_eV": -1.06}}, {"form": "in place of Mo, 1.6 Å from the plane", "such_places_per_nm2": 3.27, "r²SCAN": {"site_without_the_guest": {"neighbours": "11 Mo at a mean 2.92 Å", "Voronoi_volume_A3": 18.3}, "guest_to_neighbours_A": {"Mo": [2.69, 2.79, 2.8, 2.88, 2.88, 2.95, 2.96, 3.0, 3.24, 3.24, 3.31, 3.31]}, "guest_Voronoi_volume_A3": 19.1, "largest_move_of_the_host_A": 0.13, "guest_Bader_charge_e": -0.74, "segregation_energy_eV": -1.05}}, {"form": "in place of Mo, 1.0 Å from the plane (the roomiest site)", "such_places_per_nm2": 3.27, "r²SCAN": {"site_without_the_guest": {"neighbours": "11 Mo at a mean 2.99 Å", "Voronoi_volume_A3": 19.6}, "guest_off_that_site_A": 0.44, "guest_to_neighbours_A": {"Mo": [2.71, 2.8, 2.81, 2.96, 2.97, 3.04, 3.04, 3.14, 3.14, 3.32]}, "guest_Voronoi_volume_A3": 20.0, "largest_move_of_the_host_A": 0.08, "guest_Bader_charge_e": -0.64, "segregation_energy_eV": -1.04}}, {"form": "interstitial, 0.8 Å from the plane", "such_places_per_nm2": 3.27, "r²SCAN": {"nearest_site_of_the_clean_cell_A": 1.81, "guest_to_neighbours_A": {"Mo": [2.36, 2.53, 2.61, 2.61, 2.65, 2.67, 2.69]}, "guest_Voronoi_volume_A3": 15.5, "largest_move_of_the_host_A": 0.57, "guest_Bader_charge_e": -0.99, "segregation_energy_eV": -0.38}}], "lowest_form": {"segregation_energy_eV": {"r²SCAN": -1.42, "PBEsol": -1.38, "RPBE": -1.3}, "agreement": "The methods agree on the sign. In r²SCAN, PBEsol and RPBE the boundary binds the guest. They span 0.12 eV, or 8% of the largest."}, "cohesion": {"method": "The cell is parted at the weakest cut that was found for the clean boundary (others may be as weak) by 13 Å of vacuum, with a dipole correction, and relaxed. The change in the work of separation is the guest's energy on the faces less that in its lowest form at the boundary (Rice and Wang's measure), so a positive one strengthens it and a negative one embrittles it. This is ideal brittle parting, with no plasticity, and it matters only as far as the guest gathers there. r²SCAN relaxed 3 of the potential's forms on the faces.", "lab_check": "This sort passed its lab check, of the sign of a guest's effect on cohesion in metals. Most of those measurements are loose, and the size of the change is unchecked.", "with_the_guest_in_its_lowest_form_on_or_just_under_either_face": {"form": "in place of Mo, 0.4 Å beneath the outermost plane of a face, though open to the vacuum", "r²SCAN": {"site_without_the_guest": {"neighbours": "5 Mo at a mean 2.67 Å"}, "guest_to_neighbours_A": {"Mo": [2.68, 2.69, 2.69, 2.75, 3.03, 3.12, 3.12, 3.19, 3.19]}, "largest_move_of_the_host_A": 0.09, "guest_Bader_charge_e": -0.75, "change_in_work_function_eV": 0.05, "segregation_energy_eV": -2.25}, "change_in_work_of_separation_eV_per_guest": {"r²SCAN": -0.83, "PBEsol": -0.73, "RPBE": -0.85}, "at_this_coverage": {"r²SCAN": {"J_m2": -0.22, "percent_of_the_clean_work": -4.7}}, "agreement": "The methods agree on the sign. In r²SCAN, PBEsol and RPBE it lowers the work of separation of the boundary. They span 0.12 eV, or 14% of the largest."}, "with_the_guest_left_where_that_cut_finds_it": {"form": "added, 0.5 Å beyond the outermost plane of a face", "r²SCAN": {"guest_to_neighbours_A": {"Mo": [2.65, 2.7, 2.7, 2.76, 2.92, 3.06, 3.06]}, "largest_move_of_the_host_A": 0.09, "guest_Bader_charge_e": -0.77, "change_in_work_function_eV": 0.27, "segregation_energy_eV": -2.03}, "change_in_work_of_separation_eV_per_guest": {"r²SCAN": -0.62, "PBEsol": -0.53, "RPBE": -0.69}, "at_this_coverage": {"r²SCAN": {"J_m2": -0.16, "percent_of_the_clean_work": -3.5}}, "agreement": "The methods agree on the sign. In r²SCAN, PBEsol and RPBE it lowers the work of this parting, which isn't the easiest. They span 0.16 eV, or 23% of the largest."}}, "structure": {"about": "The lowest form at the boundary, relaxed in r²SCAN, in Å, from the guest outwards. The boundary is normal to z.", "cell": [[4.456, 6.867, 0.0], [-4.456, 6.867, 0.0], [0.0, 0.0, 28.196]], "atoms": "Pd 0.00 0.00 0.00; Mo -2.45 0.08 -0.01; Mo 1.00 0.45 -2.31; Mo 1.02 0.49 2.31; Mo 0.98 2.41 0.00; Mo 0.99 -2.06 1.41; Mo 0.96 -2.10 -1.42; Mo -1.29 -2.40 -0.01; Mo -1.31 2.44 -1.66; Mo -1.30 2.47 1.68; Mo 3.25 0.15 0.47; Mo -1.29 -1.66 2.80; Mo -1.32 -1.72 -2.80; Mo -1.31 0.76 -3.75; Mo -1.29 0.82 3.77; Mo -3.60 0.47 2.27; Mo -3.64 0.44 -2.25; Mo 0.92 2.90 -3.25; Mo 0.94 2.96 3.27; Mo 3.14 -1.75 -2.83; Mo 3.16 -1.71 2.84; Mo 0.89 -4.50 -0.01; Mo -1.32 4.42 -0.02; Mo 0.94 -1.33 4.33; Mo 0.91 -1.39 -4.33; Mo -1.30 -4.28 1.70; Mo -1.32 -4.35 -1.65; Mo 3.14 0.77 -3.78; Mo 3.16 0.82 3.77; Mo 0.88 4.75 -1.41; Mo 0.90 4.77 1.41; Mo 0.94 -3.89 3.26; Mo 0.91 -3.95 -3.25; Mo 0.92 1.12 -5.32; Mo 0.94 1.19 5.32; Mo -3.52 -1.35 4.34; Mo -3.54 -1.40 -4.33; Mo -1.31 3.28 -4.78; Mo -1.29 3.34 4.79; Mo -1.29 -0.98 5.82; Mo -1.31 -1.04 -5.82; Mo -1.29 -3.51 4.79; Mo -1.31 -3.57 -4.77; Mo -3.54 1.12 -5.30; Mo -3.52 1.19 5.31; Mo 3.16 -0.98 5.82; Mo 3.15 -1.05 -5.83; Mo -1.31 1.47 -6.81; Mo -1.30 1.55 6.82; Mo 0.94 -3.14 6.33; Mo 0.92 -3.22 -6.32; Mo 0.92 3.65 -6.32; Mo 0.94 3.73 6.33; Mo 0.92 -0.69 -7.35; Mo 0.93 -0.60 7.37; Mo 3.15 1.47 -6.82; Mo 3.16 1.55 6.82; Mo -3.53 -0.69 -7.35; Mo -3.52 -0.60 7.37; Mo -1.29 -2.77 7.85; Mo -1.31 -2.85 -7.84; Mo 0.92 1.83 -8.34; Mo 0.93 1.92 8.35; Mo -1.31 4.01 -7.85; Mo -1.29 4.09 7.85; Mo -1.30 -0.24 8.87; Mo -1.31 -0.32 -8.89; Mo 3.16 -0.24 8.88; Mo 3.15 -0.32 -8.89; Mo 0.92 -2.49 -9.37; Mo 0.93 -2.40 9.40; Mo 0.93 -4.94 8.35; Mo 0.92 -5.03 -8.34; Mo -1.30 2.26 9.82; Mo -1.30 2.19 -9.84; Mo 0.92 4.37 -9.37; Mo 0.93 4.47 9.40; Mo 0.92 0.03 -10.42; Mo 0.93 0.12 10.44; Mo -1.30 -4.61 9.82; Mo -1.30 -4.68 -9.84; Mo -3.53 0.03 -10.42; Mo -3.52 0.13 10.44; Mo -1.30 -2.01 10.91; Mo -1.30 -2.12 -10.91; Mo 0.93 2.53 -11.32; Mo 0.93 2.62 11.32; Mo -1.30 4.74 -10.91; Mo -1.30 4.86 10.91; Mo -1.30 0.47 11.97; Mo -1.30 0.38 -12.00; Mo 0.93 -4.25 11.32; Mo 0.93 -4.34 -11.32; Mo 3.16 0.47 11.97; Mo 3.15 0.38 -12.00; Mo 0.93 -1.72 -12.43; Mo 0.93 -1.58 12.51; Mo -1.30 2.98 12.68; Mo -1.30 2.89 -12.75; Mo -1.30 -3.88 12.68; Mo -1.30 -3.98 -12.75; Mo 0.93 5.15 -12.43; Mo 0.93 5.29 12.51; Mo 0.93 0.68 -13.59; Mo -3.53 0.68 -13.59; Mo -1.30 -1.44 14.08; Mo 0.93 3.25 14.06; Mo 3.16 -1.44 14.08; Mo 0.93 -3.62 14.06"}, "run_times": ["relaxations with the learned potential PET-MAD, which propose the guest's sites, 3 runs (108 to 128 atoms): 63 to 129 s each on 16 vCPUs (AMD EPYC, Intel Xeon).", "r²SCAN relaxation, 20 runs (107 to 129 atoms): 177 to 2,776 s each on 8 vCPUs (AMD EPYC, AMD EPYC 9755, Intel Xeon).", "r²SCAN single point, with a search for lower electronic states, in the DFT code, 3 runs (108 to 128 atoms): 340 to 644 s each on 16 vCPUs (AMD EPYC, Intel Xeon).", "PBEsol stresses of the perfect crystal, for its lattice, in the DFT code (1 atoms): 5 s on 16 vCPUs (AMD EPYC).", "PBEsol single point, with a search for lower electronic states, in the DFT code (128 atoms): 266 s on 16 vCPUs (Intel Xeon).", "PBEsol single point, with a search for lower electronic states, in the DFT code (128 atoms): 25 s on one H200.", "RPBE stresses of the perfect crystal, for its lattice, in the DFT code (1 atoms): 4 s on 16 vCPUs (AMD EPYC).", "RPBE single point, with a search for lower electronic states, in the DFT code (128 atoms): 172 s on 16 vCPUs (AMD EPYC).", "RPBE single point, with a search for lower electronic states, in the DFT code (128 atoms): 15 s on one H200.", "r²SCAN single point, with a search for lower electronic states, in the DFT code, 8 runs (108 to 109 atoms): 33 to 82 s each on one H100.", "PBEsol single point, with a search for lower electronic states, in the DFT code, 2 runs (108 to 109 atoms): 491 to 595 s each on 8 vCPUs (AMD EPYC 9755, Intel Xeon).", "RPBE single point, with a search for lower electronic states, in the DFT code, 2 runs (108 to 109 atoms): 1,319 to 1,659 s each on 8 vCPUs (Intel Xeon).", "r²SCAN single point, with a search for lower electronic states, in the DFT code (108 atoms): 53 s on one H200.", "PBEsol single point, with a search for lower electronic states, in the DFT code, 3 runs (108 to 109 atoms): 23 to 34 s each on one H100.", "RPBE single point, with a search for lower electronic states, in the DFT code, 3 runs (108 to 109 atoms): 25 to 41 s each on one H100."]}